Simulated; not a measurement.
{"material": "R-3m Ba₂NF(0001) on Fm-3m CeO₂(111)", "family": "junctions of semiconductors and insulators", "design": {"substrate": "CeO2", "film": "Ba2NF", "fit": 1}, "method": "One abrupt interface between two stoichiometric slabs in vacuum, at 0 K, with the film strained to the substrate. Indices are on the axes of each space group's standard setting. Each crystal was relaxed beforehand in r²SCAN+rVV10 in VASP. The learned potential PET-MAD ranked its faces and endings, and with D3 chose the arrangement, and but for magnetic metals and some other magnets set the film's thinning and inner displacements and each slab's far face, which DFT holds as they are. r²SCAN+rVV10 in our DFT code (PAW, 480 eV, dipole correction) relaxed up to 6 Å on each side of the interface, and the same atoms of each slab alone, for up to three pairs of endings. The values are those of the pair with the highest work of separation less the cost of its two cuts, which is the potential's less what the bare slabs gain in DFT. Band edges are those of the unstrained bulk crystals in HSE06, plus any spin–orbit shift from r²SCAN in VASP, lined up by the atoms' potentials in each slab's middle, and followed to the interface along any field there.", "check_against_measurements": {"summary": "The valence offsets were compared with published measurements on 103 pairs, whatever face was measured, and the conduction offsets on 40, many of them derived from measured gaps. They were 0.91 and 0.93 eV off (root mean square). Half of the valence offsets were within 0.38 eV, but 19 missed by over 1 eV, and the worst by 3.9 eV. Sorted afterwards, those with a face that is said to be made neutral by a partly filled plane, or with a warning of a field, did no better than predicting no change, and those with a gap of over 6 eV were about 1.2 eV off. The work and the dipole are unchecked. About a fifth of the library was added after this comparison: most of its magnets, ordered alloys and semimetals, every crystal of over 24 atoms, and those with Pr, Nd or a noble gas.", "properties": {"valence offset": {"bar": "missed, with a mean error in a change of 0.92 eV, against a bar of 0.35 and 1.76 for predicting no change", "least_change_taken_as_resolved": "0.95 eV"}, "conduction offset": {"bar": "missed, with a mean error in a change of 0.70 eV, against a bar of 0.35 and 1.42 for predicting no change", "least_change_taken_as_resolved": "0.95 eV"}}}, "known_limit": "Our DFT code often warns that a k-mesh, which is shifted off Γ, lacks the crystal's symmetry. For 107 bulk crystals with that warning, the HSE06 gaps were within 0.1 eV of VASP's. Its effect on the slabs is untested.", "warnings": ["Nothing tests how far the two crystals would react in time, or whether this interface could be grown. Other faces, endings or oxygen contents can give very different values."], "caution": "Some of these results are doubtful; see the notes after them.", "substrate": {"formula": "CeO2", "space_group": "Fm-3m", "lattice_lengths_A": [5.422, 5.422, 5.422], "face": "(111)", "cells_in_the_ending": 1, "outer_planes_before_relaxing": "O, Ce at 0.8 Å, O at 1.6 Å", "on_the_relaxed_bare_face": "each element's outermost atom lies at a depth of 0.0 Å for O and 0.8 Å for Ce", "hse06_gap_eV": 3.48, "r2scan_rvv10_gap_without_spin_orbit_coupling_eV": 2.23, "spin_orbit_coupling_included": true, "bare_ionisation_energy_eV": 7.22, "bare_electron_affinity_eV": 3.74}, "film": {"formula": "Ba2NF", "space_group": "R-3m", "lattice_lengths_A": [3.977, 3.977, 19.709], "face": "(0001)", "cells_in_the_ending": 2, "outer_planes_before_relaxing": "F, Ba₂ at 1.8 Å", "on_the_relaxed_bare_face": "each element's outermost atom lies at a depth of 0.0 Å for F, 1.3 Å for Ba and 2.7 Å for N", "note": "The lattice lengths are the unstrained crystal's, and the bare levels the strained film's.", "hse06_gap_eV": 1.84, "r2scan_rvv10_gap_without_spin_orbit_coupling_eV": 1.1, "spin_orbit_coupling_included": true, "bare_ionisation_energy_eV": 3.49, "bare_electron_affinity_eV": 1.65}, "fit": "2 cells of Ba₂NF(0001) on 2 of CeO₂(111), with [11-20] along [10-1], in 25.5 Å² and 68 atoms; the film is strained by −3.6% and −3.6% in the plane and +3.1% along its normal", "values": {"valence_offset_eV": 2.25, "conduction_offset_eV": 0.61, "work_of_separation_J_per_m2": 1.06, "shortest_distance_across_A": 2.38, "interface_dipole_eV": -1.47, "alignment": "staggered (type II), with the lower conduction edge in CeO₂ and the higher valence edge in Ba₂NF"}, "standard_errors": {"valence_offset_eV": 0.2, "conduction_offset_eV": 0.2, "interface_dipole_eV": 0.2}, "definitions": {"valence_offset_eV": "The film's valence edge less the substrate's.", "conduction_offset_eV": "The film's conduction edge less the substrate's.", "work_of_separation_J_per_m2": "The energy to part the interface into two relaxed slabs, with the film still strained.", "shortest_distance_across_A": "The shortest distance between an atom of the substrate and one of the film.", "interface_dipole_eV": "How far joining raises the film's levels against the substrate's, from where a common vacuum level puts them.", "standard_errors": "Rough allowances for tied endings, a field in a slab, charge in r²SCAN's bands or a semimetal's gap on the k-mesh. They aren't statistical, and leave out the method's own error."}, "search": ["the learned potential PET-MAD, with D3's dispersion, relaxed 32 placings, and has a work of separation of 1.30 J/m² for this one", "CeO₂ ends, before relaxing and in one cell of its face, in O, Ce at 0.8 Å, O at 1.6 Å", "Ba₂NF(0001) is made neutral by a partly filled outer plane, and ends, before relaxing and in 2 cells of its face, in F, Ba₂ at 1.8 Å"], "other_endings": [], "bonding": "shortest distance across 2.38 Å (F–Ce, the film's atom first); contacts within 1.17 times their covalent radii and 0.7 Å of both atoms' shortest: F–Ce 3.9 per nm² at 2.38 Å, Ba–O 7.9 per nm² at 2.80–2.85 Å", "structure": {"cell_A": [[3.834, 0.0, 0.0], [0.0, 6.641, 0.0], [0.0, 0.0, 60.48]], "symbols": "O Ce O O Ce O O Ce O O Ce O O Ce O O Ce O O Ce O O Ce O O Ce O O Ce O O Ce O O Ce O F Ba Ba N N Ba Ba F F Ba Ba N N Ba Ba F F Ba Ba N N Ba Ba F F Ba Ba N N Ba Ba F", "substrate_atoms": 36, "positions_from_the_learned_potential_A": [[0.0, 0.0, 7.7], [1.92, 1.11, 8.45], [0.0, 2.21, 9.25], [1.92, 1.11, 10.77], [3.83, 2.22, 11.57], [0.0, 6.64, 12.34], [0.0, 2.21, 13.9], [0.0, 0.0, 14.69], [1.92, 1.11, 15.47], [0.0, 0.0, 17.03], [1.92, 1.11, 17.82], [0.0, 2.21, 18.6], [1.92, 1.11, 20.18], [3.83, 2.21, 20.92], [0.0, 6.61, 21.75], [0.0, 2.17, 23.23], [0.0, 0.03, 24.09], [1.91, 1.27, 24.93], [1.92, 3.32, 7.7], [0.0, 4.43, 8.45], [1.92, 5.54, 9.25], [0.0, 4.43, 10.77], [1.92, 5.54, 11.57], [1.92, 3.32, 12.34], [1.92, 5.53, 13.9], [1.92, 3.32, 14.69], [0.0, 4.43, 15.47], [1.92, 3.32, 17.03], [0.0, 4.43, 17.82], [1.92, 5.53, 18.6], [0.0, 4.42, 20.16], [1.92, 5.54, 20.93], [1.92, 3.35, 21.75], [1.92, 5.59, 23.38], [1.91, 3.31, 24.01], [3.83, 4.25, 24.97], [1.93, 1.09, 52.78], [1.93, 3.29, 51.38], [0.01, 6.63, 51.44], [0.01, 2.19, 49.97], [1.92, 5.5, 49.68], [0.01, 4.4, 48.26], [1.93, 1.06, 48.34], [0.0, 6.61, 46.37], [1.92, 3.29, 46.37], [0.0, 2.18, 44.53], [1.92, 5.5, 44.53], [1.92, 1.08, 42.99], [0.0, 4.4, 42.99], [1.92, 3.29, 41.45], [0.0, 6.61, 41.45], [1.92, 5.5, 39.6], [0.0, 2.18, 39.6], [1.92, 1.08, 37.76], [0.0, 4.4, 37.76], [0.0, 6.61, 36.22], [1.92, 3.29, 36.22], [0.0, 2.18, 34.67], [1.92, 5.5, 34.67], [0.0, 4.4, 32.83], [1.92, 1.08, 32.83], [3.82, 6.6, 30.79], [1.91, 3.3, 30.9], [1.92, 5.5, 29.19], [0.0, 2.17, 29.55], [1.92, 1.12, 27.75], [0.0, 4.36, 27.74], [0.0, 6.61, 26.5]], "relaxed_positions_A": [[0.0, 0.0, 7.7], [1.92, 1.11, 8.45], [0.0, 2.21, 9.25], [1.92, 1.11, 10.77], [3.83, 2.22, 11.57], [0.0, 6.64, 12.34], [0.0, 2.21, 13.9], [0.0, 0.0, 14.69], [1.92, 1.11, 15.47], [0.0, 0.0, 17.03], [1.92, 1.11, 17.82], [0.0, 2.21, 18.6], [1.92, 1.11, 20.18], [3.83, 2.21, 20.94], [-0.0, 6.61, 21.75], [-0.0, 2.17, 23.24], [0.0, 0.04, 24.12], [1.92, 1.25, 24.93], [1.92, 3.32, 7.7], [0.0, 4.43, 8.45], [1.92, 5.54, 9.25], [0.0, 4.43, 10.77], [1.92, 5.54, 11.57], [1.92, 3.32, 12.34], [1.92, 5.53, 13.9], [1.92, 3.32, 14.69], [0.0, 4.43, 15.47], [1.92, 3.32, 17.03], [0.0, 4.43, 17.82], [1.92, 5.53, 18.6], [-0.0, 4.42, 20.17], [1.92, 5.54, 20.95], [1.92, 3.35, 21.75], [1.92, 5.58, 23.38], [1.92, 3.31, 24.02], [3.83, 4.26, 24.96], [1.93, 1.08, 52.72], [1.93, 3.28, 51.31], [0.01, 6.62, 51.37], [0.01, 2.17, 49.9], [1.92, 5.49, 49.61], [0.01, 4.39, 48.2], [1.93, 1.05, 48.27], [0.0, 6.6, 46.31], [1.92, 3.28, 46.31], [0.0, 2.17, 44.47], [1.92, 5.49, 44.47], [1.92, 1.06, 42.92], [0.0, 4.38, 42.92], [1.92, 3.28, 41.38], [0.0, 6.6, 41.38], [1.92, 5.49, 39.54], [0.0, 2.17, 39.54], [1.92, 1.06, 37.69], [0.0, 4.38, 37.69], [0.0, 6.6, 36.15], [1.92, 3.27, 36.15], [0.0, 2.17, 34.61], [1.92, 5.49, 34.61], [0.0, 4.38, 32.77], [1.92, 1.06, 32.77], [3.83, 6.57, 30.82], [1.92, 3.29, 30.91], [1.92, 5.5, 29.19], [0.0, 2.16, 29.56], [1.92, 1.13, 27.77], [-0.0, 4.36, 27.76], [-0.0, 6.61, 26.49]], "largest_force_eV_per_A": 0.013}, "notes_on_the_results": {"warnings": ["In the slab of Ba₂NF, the elements' potentials have shifted from the bulk's by amounts that differ by 0.26 eV, and their mean places its edges.", "Ba₂NF's bare levels, and so the dipole, are those of its partly filled plane, and may be far from a real surface's. So may the line-up, where the crystals hardly bond.", "In r²SCAN's narrower gaps the two crystals' bands overlap, so charge that passes between them may make the offsets too small."]}, "run_times": ["structure search with the learned potential PET-MAD and D3 (68 atoms): 148 s on 16 vCPUs (AMD EPYC).", "r²SCAN+rVV10 potentials and edges of a bulk crystal in our DFT code (3 atoms): 14 s on 16 vCPUs (AMD EPYC).", "HSE06 band edges of a bulk crystal in our DFT code (3 atoms): 74 s on 16 vCPUs (AMD EPYC).", "r²SCAN+rVV10 potentials and edges of a bulk crystal in our DFT code (4 atoms): 5 s on 16 vCPUs (AMD EPYC).", "HSE06 band edges of a bulk crystal in our DFT code (4 atoms): 5 s on 16 vCPUs (AMD EPYC).", "r²SCAN+rVV10 relaxation of a slab in our DFT code, 2 runs (36 to 68 atoms): 107 to 3,126 s each on 16 vCPUs (AMD EPYC, Intel Xeon).", "r²SCAN+rVV10 single point of a slab in our DFT code, 2 runs (36 to 68 atoms): 90 to 627 s each on 16 vCPUs (AMD EPYC).", "r²SCAN+rVV10 relaxation of a slab in our DFT code (32 atoms): 80 s on 16 vCPUs (Intel Xeon).", "r²SCAN+rVV10 single point of a slab in our DFT code (32 atoms): 43 s on 16 vCPUs (Intel Xeon)."]}